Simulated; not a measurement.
{"formula": "BaMnS3", "space_group": "C2/c", "property": "a calculation that gave no result", "of": {"calculation": "magnetocrystalline anisotropy", "settings": {"functional": "r2SCAN", "self-consistent": false}}, "method": {"name": "magnetocrystalline anisotropy, for the crystal as relaxed in r²SCAN", "program": "dft"}, "notes": ["The remaining notes are on the crystal's structure and ground state.", "r²SCAN can choose the wrong magnetic order, or give one to a crystal that really has none."], "caution": "The crystal's structure or ground state is in some doubt; see the notes after the results.", "structure": {"cell": {"a": 6.718, "b": 11.579, "c": 5.799, "beta": 95.7}, "sites": [["Ba", "4e", 0, 0.3317, 0.25], ["Mn", "4a", 0, 0, 0], ["S", "4e", 0, 0.8402, 0.25], ["S", "8f", 0.2393, 0.0787, 0.2778]], "relaxed_in": "r²SCAN", "starting_structure": "a guess, made by putting other elements into another crystal's structure, and relaxing or resizing it with learned potentials"}, "ground_state": {"method": "r²SCAN", "program": "dft", "energy_above_hull_meV_per_atom": 0, "magnetic_order": "antiferromagnetic"}, "notes_on_the_results": {"notes": ["The anisotropy is not settled, since the spins' response to spin–orbit coupling comes out unstable. An unstable response may be the method's fault, or the calculated collinear order may be no minimum.", "The remaining notes are on the crystal's structure and ground state.", "The crystal's relaxation began in space group Cc with 10 atoms in the primitive cell, and ended within 0.03 Å of the higher symmetry of space group C2/c.", "Without a U, the gap in r²SCAN of a compound with moments on an open d shell can be several times too narrow."]}, "run_times": {"this_calculation": ["r²SCAN single point with force-theorem magnetic anisotropy, stopped by an error, 3 runs (20 atoms, 40 k-points, spin-polarised): 41 to 78 s each on 16 vCPUs, summing to 3.0 min."]}}